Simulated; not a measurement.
{"reaction": "Co(tmeda)Cl2 + NH2 → Co(CH3N(CH2)CH2CH2N(CH3)CH3)Cl2 + NH3", "what": "Abstraction in the gas: NH2 takes H from C.", "abbreviations": {"tmeda": "tetramethylethylenediamine, C6H16N2"}, "about": "One reaction of two uncharged molecules in the gas. The first is a precursor for atomic layer or chemical vapour deposition, a fragment of one or the product of its earlier exchanges, and the other a co-reactant, etchant, by-product or radical that it may meet. Such reactions run where doses overlap, and are only analogues of those on a surface. The reaction was listed by rule, so the same pair may react faster in another way, and its molecules may never have been made. Each is taken as a monomer, though some, such as BH3 and many of Al's, dimerise. Formulas show which atoms are joined, and no multiple bonds.", "method": {"program": "PySCF 2.15.1, in Gaussian basis sets with density fitting. Elements beyond Kr have scalar-relativistic core potentials, and lighter ones no relativity.", "search": "The learned potential OrbMol-v2 searched each molecule's shapes, conformers and spins. It sought the path from random guesses with the bonds half made, and by drawing the free molecules together, and followed each saddle down on both sides. Isomers of one complex are taken to interconvert freely.", "structures": "The lowest few forms of each molecule and the lowest path's saddles were relaxed in ωB97X-D3(BJ), in def2-TZVP with def2-SVP on C and H. So were that path's intermediates, and the reactants' complex and the deepest one where the potential binds them by over 34 kJ/mol, in one whole spin. That functional also gave the harmonic vibrations (by finite differences), the dipoles, the Mayer bond orders and the Hirshfeld charges, whose free atoms are spherical, spin-restricted Hartree–Fock ones.", "energies": "Single points on those structures in def2-TZVPD, with no counterpoise correction. ωB97M-V is the main method, and each molecule has the spin that is lowest in it. Open shells are unrestricted, and so is a singlet saddle, pair's complex or molecule with a partly filled d shell, where ωB97X-D3(BJ) finds that lower. Those states were tested for stability only in that functional, from which the others start. The d⁰ molecules of Cr, Ru and Os were tested too, unless a doubt says otherwise, but are taken as open shells only where all four functionals prefer that by 8 kJ/mol or more, since exact exchange favours it. Other singlet molecules are restricted and untested. r²SCAN has no exact exchange, and usually puts barriers too low. Spin–orbit coupling is left out, but for the levels of free O, OH and halogen atoms, which are from separate first-order PBE0 runs in our DFT code.", "thermal_terms": "Ideal gases at 1 bar, of rigid rotors with unscaled harmonic vibrations, each in one conformer. The entropy of modes under about 100 cm⁻¹ is damped by Grimme's formula. All the methods share these terms.", "rates": "Transition-state theory from the free reactants over each saddle, with Eckart's tunnelling. That is in series with their meeting, as hard spheres 5 Å across, and with the products' parting, by detailed balance with such a meeting (or for a single product, with its falling apart at kT/h). They're forward rates, in the limit of high pressure, with any complex in a steady state. An error of 10 kJ/mol changes one eightfold at 300 °C. The shared entropies' error can be tenfold too, and isn't in the spread."}, "known_errors": ["Against measurements on small molecules, ωB97M-V missed three of our five marks. Its reaction enthalpies are off by 7 kJ/mol on average (8%) in 27 cases with no transition metal, which passed, and by 20 (24%) in 14 with one, which missed. Its 16 rates of abstraction are off threefold on average, which passed. Its 12 other rates are off twentyfold, and their changes between like cases by 106%, which missed. The worst are its only two of transition metals: Ti(NMe2)4 with NH3 is ten million times too slow, for no known reason, and Fe(CO)4 with H2, which changes spin, 20,000 times too fast. Its 20 activation energies are off by 7 kJ/mol (42%), which missed. In that order CCSD(T), which lacks that Ti case, is off by 6%, 16%, elevenfold, eightfold and 21%. Four more cases have no calculated rate. Nearly all the rates are of silanes and germanes, and none is of Mo, W, Ru, Rh or Ir, nor of an exchange between centres, a silylation, an addition to an oxo or a transfer of O.", "In 47 random cases with a rate, most of them small, a separate search from other random starts gave one over ten times higher in 1 (2%), by 300,000 times, and over ten times lower in 2.", "DFT refines only the potential's lowest saddle for a stage, unless that fails. "], "molecules": {"Co(tmeda)Cl2": {"spin": "quartet", "reacting_bonds": ["C–H 1.10 Å, order 0.95"], "charges_e": ["Co +0.26", "C -0.06"], "dipole_D": 8.75, "symmetry_number": 2}, "NH2": {"spin": "doublet", "dipole_D": 1.95, "symmetry_number": 2}, "Co(CH3N(CH2)CH2CH2N(CH3)CH3)Cl2": {"spin": "triplet", "charges_e": ["Co +0.19"], "dipole_D": 9.77, "symmetry_number": 1}, "NH3": {"spin": "singlet", "reacting_bonds": ["N–H 1.01 Å, order 1.00"], "charges_e": ["N -0.33"], "dipole_D": 1.7, "symmetry_number": 3}}, "reaction_enthalpy_at_298_K_kJ_mol": {"ωB97M-V": -82.2, "PW6B95-D3(BJ)": -95.3, "PBE0-D3(BJ)": -87.1, "r²SCAN-D4": -118.3, "range": "36.1 kJ/mol, 38% of their mean size", "signs": "agree"}, "of_which_zero_point_kJ_mol": 7.8, "reaction_entropy_at_298_K_J_mol_K": -8.6, "ωB97M-V_reaction_free_energy_at_1_bar_kJ_mol": {"100 °C": -79.1, "200 °C": -78.4, "300 °C": -77.7, "400 °C": -77.0}, "paths": [{"whole_spin": "triplet", "tries": 224, "path": "The lowest found. A lower one may exist.", "stages": [{"saddle_between": "the reactants' complex and the products' complex, by descents on the potential, whose saddle is like this one", "imaginary_mode_cm-1": "1911i", "enthalpy_over_the_free_reactants_at_298_K_kJ_mol": {"ωB97M-V": 59.6, "PW6B95-D3(BJ)": 42.1, "PBE0-D3(BJ)": 51.9, "r²SCAN-D4": 0.8, "range": "58.8 kJ/mol, 152% of their mean size", "signs": "too near zero to tell"}, "of_which_zero_point_kJ_mol": 7.8, "entropy_at_298_K_J_mol_K": -188.6, "parting": ["C–H 1.28 Å, order 0.63"], "forming": ["N–H 1.38 Å, order 0.39"], "other_bonds_between_the_two": ["Co–N 1.91 Å, order 0.67"], "charge_on_the_first_reactants_atoms_e": -0.08, "spin_on_them": 1.57, "structure_Å": "Co 0.00 0.00 0.00; C 2.11 0.23 2.12; H 1.33 0.21 2.89; H 2.35 -0.79 1.83; H 3.00 0.75 2.52; N 1.58 0.97 0.94; C 1.31 2.35 1.39; H 2.21 2.77 1.86; H 0.48 2.34 2.11; H 1.00 2.98 0.55; C 2.62 1.00 -0.12; H 3.41 1.73 0.14; H 3.09 0.01 -0.15; C 2.04 1.34 -1.49; H 2.86 1.54 -2.20; H 1.41 2.24 -1.43; N 1.20 0.24 -1.98; C 1.94 -0.94 -2.43; H 2.48 -0.72 -3.37; H 1.24 -1.77 -2.58; H 2.65 -1.26 -1.66; C 0.09 0.53 -2.82; H -0.83 -0.17 -2.27; H 0.18 0.20 -3.87; H -0.29 1.55 -2.70; Cl 0.78 -2.08 0.41; Cl -1.29 1.85 -0.08; N -1.32 -0.78 -1.13; H -1.31 -1.78 -1.29; H -2.27 -0.41 -1.09"}], "lowest_complexes_found": [{"what": "the products' complex", "enthalpy_over_the_free_reactants_at_298_K_kJ_mol": {"ωB97M-V": -127.1, "PW6B95-D3(BJ)": -139.1, "PBE0-D3(BJ)": -128.5, "r²SCAN-D4": -158.1, "range": "31.0 kJ/mol, 22% of their mean size", "signs": "agree"}, "entropy_at_298_K_J_mol_K": -152.0, "parting": ["C–H 3.20 Å, order 0.00"], "forming": ["N–H 1.01 Å, order 0.97"], "other_bonds_between_the_two": ["Co–N 2.25 Å, order 0.33"], "charge_on_the_first_reactants_atoms_e": -0.02, "spin_on_them": 1.96}, {"what": "the reactants' complex", "enthalpy_over_the_free_reactants_at_298_K_kJ_mol": {"ωB97M-V": -70.4, "PW6B95-D3(BJ)": -82.9, "PBE0-D3(BJ)": -75.9, "r²SCAN-D4": -113.8, "range": "43.4 kJ/mol, 51% of their mean size", "signs": "agree"}, "entropy_at_298_K_J_mol_K": -170.5, "parting": ["C–H 1.10 Å, order 0.94"], "forming": ["N–H 2.53 Å, order 0.00"], "other_bonds_between_the_two": ["Co–N 1.92 Å, order 0.83"], "charge_on_the_first_reactants_atoms_e": 0.05, "spin_on_them": 2.42}]}], "rates": {"°C": [100, 200, 300, 400], "log10_rate_constant_cm3_per_molecule_and_s": {"ωB97M-V": [-23.2, -21.8, -20.7, -19.9], "PW6B95-D3(BJ)": [-20.9, -19.9, -19.1, -18.5], "PBE0-D3(BJ)": [-22.1, -21.0, -20.0, -19.3], "r²SCAN-D4": [-15.8, -15.7, -15.6, -15.5], "range": [7.4, 6.1, 5.1, 4.4]}, "ωB97M-V_log10_chance_per_collision": [-13.9, -12.6, -11.6, -10.8], "ωB97M-V_limited_at_300_°C_by": "a saddle", "ωB97M-V_tunnelling_factor_at_the_highest_saddle": [25.0, 5.6, 3.0, 2.2]}, "doubts": ["Some of these results are doubtful; see the notes after them."], "notes_on_the_results": {"doubts": ["Co(CH3N(CH2)CH2CH2N(CH3)CH3)Cl2 mixes spins (⟨S²⟩ is 2.30 in ωB97M-V, for 2), so one determinant describes it poorly, and nothing was projected out.", "A complex mixes spins (⟨S²⟩ is 2.34 in ωB97M-V, for 2), so one determinant describes it poorly, and nothing was projected out.", "A complex mixes spins (⟨S²⟩ is 2.38 in ωB97M-V, for 2), so one determinant describes it poorly, and nothing was projected out."]}, "run_times": ["search over shapes, conformers and spins, with the learned potential OrbMol-v2, 2 runs (26 to 27 atoms): 89 to 238 s each on 16 vCPUs (AMD EPYC).", "ωB97X-D3(BJ) relaxations and vibrations, and single points in four functionals, in PySCF, 2 runs (26 to 27 atoms): 9,839 to 10,588 s each on 16 vCPUs (AMD EPYC).", "search over shapes, conformers and spins, with the learned potential OrbMol-v2, 2 runs (3 to 4 atoms): 9 to 12 s each on 4 vCPUs (AMD EPYC).", "ωB97X-D3(BJ) relaxations and vibrations, and single points in four functionals, in PySCF, 2 runs (3 to 4 atoms): 12 to 16 s each on 4 vCPUs (AMD EPYC).", "search for a reaction's path, with the learned potential OrbMol-v2, 2 runs (30 atoms): 1,509 to 1,742 s each on 16 vCPUs (AMD EPYC).", "ωB97X-D3(BJ) saddle search and vibrations, and single points in four functionals, in PySCF (30 atoms): 8,448 s on 16 vCPUs (AMD EPYC).", "ωB97X-D3(BJ) relaxation of a complex, its vibrations, and single points in four functionals, in PySCF, 2 runs (30 atoms): 7,864 to 9,483 s each on 16 vCPUs (AMD EPYC)."]}